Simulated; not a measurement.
{"formula": "TlCeAgS3", "space_group": "Cmcm", "property": "orbital make-up of the electronic states", "method": {"name": "r²SCAN+rVV10, with Löwdin's projections of the states", "program": "our DFT code", "known_error": "In our tests on 61 crystals, our DFT code and VASP agreed within 0.05 eV on a centre and 1 point on a share nine times in ten, but another choice of orbitals often changes a share by 10 to 60% of itself, and typically moves a centre by 0.1 eV, or by 0.3 for an early metal's d and 0.7 for a metal's p."}, "notes": ["Our DFT code projects the states on free atoms' orbitals, made orthogonal by Löwdin's method, and our own script averages over energy, so counts and shares are approximate.", "A shell's centre is the mean energy of the middle 80% of its filled states, over all its element's atoms, and its marks are the means around their 10% and 90% points. Its count includes its share of the bonds, so a formally empty shell has one too.", "Energies are from the valence-band top, and states are counted down to −12 eV, or −17 for Tl 6s, Tl 6p, Ce 5d and S 3p. A shell may have gaps between its marks, so its centre is a mean and needn't be a level. Weight in a distant band can pull a mark far out, and the centre too.", "The shares of the highest filled and the lowest empty state are means over any states that are degenerate with them. Those within 0.3 eV can differ, since a flatter band nearby can outweigh that state.", "The rest of the states lies in shells that aren't named, such as most elements' outer s, or in no orbital, as between the atoms. Most metals' empty p shells aren't projected on, so their neighbours' counts and shares take in part of that weight.", "The d shell of Ce is wide enough to take in part of the neighbours' states, so its weight in the filled states can be too high.", "These states are calculated without spin–orbit coupling, which would split Ce 4f and Tl 6p.", "The remaining notes are on the crystal's structure and ground state.", "r²SCAN leaves the 4f electron of trivalent Ce at the Fermi level, which can make an insulator a metal. A partly filled 4f shell has several states in r²SCAN, and a calculation can end in one that is up to 0.1 eV per atom above the lowest.", "r²SCAN+rVV10 puts Cu's and Ag's filled d levels too high, so such a compound's gap is typically 0.6 to 1.1 eV too narrow, and can close.", "With spin–orbit coupling a gap in r²SCAN+rVV10 is usually too narrow, so it needn't be nearer the real one than the gap without."], "caution": "The crystal's structure or ground state is in some doubt; see the notes after the results.", "structure": {"cell": {"a": 4.116, "b": 13.442, "c": 10.608}, "sites": [["Tl", "4c", 0, 0.2655, 0.25], ["Ag", "4c", 0, 0.5576, 0.25], ["Ce", "4a", 0, 0, 0], ["S", "4c", 0, 0.9399, 0.25], ["S", "8f", 0, 0.3685, 0.5368]], "relaxed_in": "r²SCAN+rVV10", "starting_structure": "a guess, made by putting other elements into another crystal's structure, and relaxing or resizing it with learned potentials"}, "values": {"filled_shells": {"Tl 6s": {"electrons_per_atom": 1.9, "centre_eV": -4.24, "lower_mark_eV": -5.8, "upper_mark_eV": -1.1}, "Tl 6p": {"electrons_per_atom": 0.9, "centre_eV": null, "lower_mark_eV": null, "upper_mark_eV": -1.1}, "Ag 4d": {"electrons_per_atom": 9.7, "centre_eV": -3.91, "lower_mark_eV": -4.7, "upper_mark_eV": -1.6}, "Ce 5d": {"electrons_per_atom": 2.2, "centre_eV": null, "lower_mark_eV": null, "upper_mark_eV": -1.4}, "Ce 4f": {"electrons_per_atom": 1.0, "centre_eV": -1.06, "lower_mark_eV": -2.4, "upper_mark_eV": -0.4}, "S 3p": {"electrons_per_atom": 4.5, "centre_eV": -2.24, "lower_mark_eV": -4.6, "upper_mark_eV": -0.8}}, "shares_within_0.3_eV_of_the_valence_band_top_percent": {"S 3p": 51, "Ce 4f": 20, "Ag 4d": 15, "Tl 6s": 10, "Tl 6p": 2, "Ce 5d": 1, "the rest": 2}, "shares_within_0.3_eV_of_the_conduction_band_bottom_percent": {"Ce 4f": 97, "S 3p": 1, "Ce 5d": 1, "the rest": 1}, "shares_of_the_highest_filled_state_percent": {"S 3p": 45, "Ce 4f": 24, "Ag 4d": 15, "Tl 6s": 12, "Tl 6p": 2, "Ce 5d": 1, "the rest": 2}, "shares_of_the_lowest_empty_state_percent": {"Ce 4f": 96, "Tl 6p": 2, "the rest": 1}}, "ground_state": {"method": "r²SCAN+rVV10", "program": "our DFT code", "energy_above_hull_meV_per_atom": 0, "magnetic_order": "none"}, "notes_on_the_results": {"notes": ["Part of Tl 6p lies far down, among the s bands, which pull its lower mark down to −12.1 eV, and can pull its centre too, which comes out at −4.13 eV, so neither is given as a value.", "Part of Ce 5d lies far down, among the s bands, which pull its lower mark down to −12.1 eV, and can pull its centre too, which comes out at −3.80 eV, so neither is given as a value.", "The remaining notes are on the crystal's structure and ground state.", "Its Ce comes out tetravalent, with no moment, which is doubtful in a compound without N, O, F or Cl: in our tests Ce was trivalent in all 30 such compounds that had a gap and a measured structure, though most of their formulas ask for that. So the real crystal, if it exists, may have moments on Ce, and then a narrower gap or none, whatever the method's usual error."]}, "run_times": {"this_property": ["Our DFT code, r²SCAN+rVV10 single point with density of states (12 atoms, 192 k-points, 1,176-point k-mesh for the density of states): 36 s on 16 vCPUs (AMD EPYC)."]}}